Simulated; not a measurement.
{"property": "nucleation of a metal on a surface: a small cluster, flat against heaped", "metal": "Cu", "atoms": 3, "substrate": "hydroxylated monoclinic HfO₂(-111), with 2.3 terminal OH and 2.3 bridging OH per nm²", "series": ["Cu clusters on hydroxylated monoclinic HfO₂(-111), with 2.3 terminal OH and 2.3 bridging OH per nm², by the number of atoms", "Clusters of 3 atoms on hydroxylated monoclinic HfO₂(-111), with 2.3 terminal OH and 2.3 bridging OH per nm², by the metal", "Clusters of 3 Cu atoms, by the substrate"], "slab": "The slab was cut from the bulk crystal, with 3 trilayers, of which the lowest is held. Water was split on it, at places that were sought with the learned potential PET-MAD and ranked in r²SCAN+rVV10. Its back has the same ending, which is held too. Its cell has 126 atoms. A terminal OH can lean over to bridge two Hf at almost no change of energy, so an adsorbate can move it. On the like face of ZrO₂ every OH is bridging.", "method": "Plane-wave PAW DFT, with a dipole correction, a 2×2 k-mesh and 0.03 eV of Gaussian smearing, from which the energies are extrapolated to none. r²SCAN+rVV10 (cutoff 570 eV) chose the structures. PBEsol (510 eV) and rev-vdW-DF2 (510 eV) relaxed those again wherever they give a value, with no wider search. All are on r²SCAN+rVV10's lattice. In the DFT code each final energy had a search for lower electronic states with collinear spins, which doesn't try every magnetic order. There is no spin–orbit, zero-point or thermal term, and no vibrations were calculated. The free atom is in each method's lowest state, which needn't be the real atom's.", "search": "The learned potentials PET-MAD-S v1.6.0 and PET-OMat-S v1.0.0 (with D3) and a third one relaxed 434 random, grown and altered starts, some of them as deep as the lone adatom, and any that split or came within 4.3 Å of its periodic image was dropped. r²SCAN+rVV10 at 450 eV on a 1×1 k-mesh shifted off Γ began to relax 26 of their low structures, and went on with 11, of which 3 had the full settings. A potential also chose some of the relaxations' steps, but every structure here ends on DFT's own forces (at most 0.06 eV/Å, or 0.08 in the other relaxed methods). The lone adatom was relaxed from a structure that another search had found.", "definitions": "A cluster is heaped if an atom sits on top of others, or stands over 1.2 Å above one and clearly further from the slab, so an upright one counts. Any other is called flat, and can be tilted, puckered or even three-dimensional. Either may be a saddle. One under which a bond of the slab has parted counts apart, as reacted. Reactions, alloying and defects weren't searched for. But for their difference, the energies are of the lower of flat and heaped, and a positive binding is a gain.", "known_errors": "This method missed our own marks against measurements. In r²SCAN+rVV10, dimers' binding on metals had a median error of 47% (0.09 eV; always guessing the measured median gives 34%), too strong in 6 of 14, with the right sign in 10 of 11 changes over 0.1 eV. Lone atoms' binding, nearly all on metals, had a median error of 26% (0.53 eV; always guessing the measured median gives 15%), too strong in 21 of 26, with the right sign in 48 of 62 changes over 0.1 eV. Whether the flat cluster of six is the lower gave the observed wetting in 50 of 59 pairs, and wrongly said 'wets' in 9 and 'does not wet' in 0, while guessing that metals alone are wetted gets 50. No nitride, silica or passivated face was among these. A search of twice the effort from another seed, on 25 random pairs of this sort, ended over 0.1 eV lower for 8 of 129 structures and as much higher for 1 (by at most 1.2 eV, or 11% of that one's binding against free atoms). It found 6 forms that the first hadn't, and missed 3. With a denser mesh (and a metal one layer thicker) or a wider sheet, the binding per atom of 12 clusters of four against free atoms moved by at most 0.09 eV (2%). Heaped less flat moved by at most 0.11 eV (10% of its mean size), but for one case whose new search missed the lowest heap, by 2.0 eV.", "doubts": ["Some of these results are doubtful; see the notes after them."], "energies_eV": {"heaped less flat, for the whole cluster (positive if flat is lower)": {"r²SCAN+rVV10": 0.47, "PBEsol": 0.35, "rev-vdW-DF2": 0.24}, "binding per atom, against lone adatoms": {"r²SCAN+rVV10": 0.94, "PBEsol": 0.98, "rev-vdW-DF2": 0.95}, "binding of the last atom, against a lone adatom": {"r²SCAN+rVV10": 0.89, "PBEsol": 0.9, "rev-vdW-DF2": 0.77}, "energy per atom over the bulk metal": {"r²SCAN+rVV10": 1.65, "PBEsol": 1.73, "rev-vdW-DF2": 1.54}, "binding per atom, against free atoms": {"r²SCAN+rVV10": 2.48, "PBEsol": 2.34, "rev-vdW-DF2": 2.06}}, "agreement_on_the_sign": {"heaped less flat, for the whole cluster (positive if flat is lower)": "all 3 methods agree", "binding per atom, against lone adatoms": "all 3 methods agree"}, "structures_in_r²SCAN+rVV10": {"surface_cell_ang": [[11.87, 0.0], [-4.94, 11.03]], "flat": {"shape": "planar", "raised_atoms": 0, "distances_between_neighbours_ang": [2.31, 2.33, 2.42], "each_atom's_nearest_in_the_slab_ang": ["O 2.04", "O 1.94", "O 1.99"], "heights_over_the_clean_slab's_highest_atom_but_H_ang": [0.67, 0.7, 0.65], "largest_move_of_a_slab_atom_but_H_ang": 1.19, "bader_charge_e": 0.28, "atoms'_Hirshfeld_moments_muB": [0.4, 0.1, 0.0], "moment_of_the_cell_muB": 1.0, "highest_filled_and_lowest_empty_level_on_the_mesh_from_the_vacuum_eV": [-3.59, -2.48], "binding_within_the_cluster_lifted_off_and_frozen_eV": 3.94, "binding_of_that_frozen_cluster_to_the_slab_eV": 3.51, "distance_to_its_periodic_image_ang": 9.8, "atoms_from_its_middle_ang": ["Cu -0.54 -1.26 0.00", "Cu 1.31 0.12 0.03", "Cu -0.78 1.14 -0.02"], "nearest_slab_atoms_ang": ["O 3.07 -0.44 -0.60", "O -2.39 2.20 -0.54", "O -1.25 -1.33 -1.92", "O -0.37 2.35 -2.11", "H 3.70 -0.86 -0.01", "H -3.14 2.34 0.03", "Hf 0.05 0.28 -2.53", "O 2.03 0.88 -2.67", "H -3.46 0.34 -0.86", "Hf -0.12 -3.14 -2.27", "O 1.19 -1.55 -2.54"]}, "heaped": {"shape": "planar", "raised_atoms": 1, "distances_between_neighbours_ang": [2.31, 2.32, 2.33], "each_atom's_nearest_in_the_slab_ang": ["O 4.03", "O 1.99", "O 2.01"], "heights_over_the_clean_slab's_highest_atom_but_H_ang": [2.58, 0.71, 0.67], "largest_move_of_a_slab_atom_but_H_ang": 0.47, "bader_charge_e": 0.13, "atoms'_Hirshfeld_moments_muB": [0.5, 0.1, 0.1], "moment_of_the_cell_muB": 1.0, "highest_filled_and_lowest_empty_level_on_the_mesh_from_the_vacuum_eV": [-3.65, -2.76], "binding_within_the_cluster_lifted_off_and_frozen_eV": 3.94, "binding_of_that_frozen_cluster_to_the_slab_eV": 3.04, "distance_to_its_periodic_image_ang": 10.1, "atoms_from_its_middle_ang": ["Cu 0.23 0.36 1.26", "Cu 0.83 -0.86 -0.61", "Cu -1.06 0.50 -0.65"], "nearest_slab_atoms_ang": ["O 2.36 -1.99 -1.22", "O -2.79 1.35 -1.22", "O -0.78 1.52 -2.78", "H 3.13 -1.99 -0.64", "H -3.48 1.56 -0.58", "Hf -0.38 -0.58 -3.11", "O 1.65 0.03 -3.22", "O 0.76 -2.40 -3.28", "H -3.87 -0.47 -1.50", "O -1.63 -2.22 -2.51"]}}, "lone_adatom": {"binding_against_the_free_atom_eV": {"r²SCAN+rVV10": 1.54, "PBEsol": 1.36, "rev-vdW-DF2": 1.11}, "in_r²SCAN+rVV10": {"each_atom's_nearest_in_the_slab_ang": ["O 2.01, O 2.09"], "heights_over_the_clean_slab's_highest_atom_but_H_ang": [0.41], "largest_move_of_a_slab_atom_but_H_ang": 0.27, "bader_charge_e": 0.15, "atoms'_Hirshfeld_moments_muB": [0.5], "moment_of_the_cell_muB": 1.0, "highest_filled_and_lowest_empty_level_on_the_mesh_from_the_vacuum_eV": [-4.3, -2.93]}}, "free_atom's_unpaired_electrons": {"r²SCAN+rVV10": 1.0, "PBEsol": 1.0, "rev-vdW-DF2": 1.0, "HSE06+D3(BJ)": 1.0}, "bulk_metal_cohesive_energy_eV": {"r²SCAN+rVV10": 4.14, "PBEsol": 4.08, "rev-vdW-DF2": 3.6}, "clean_slab_in_r²SCAN+rVV10": {"band_edges_from_the_vacuum_on_a_2x2_mesh_through_Gamma_eV": [-7.01, -2.15]}, "other_runs": "Those of the lone adatom, the clean slab and the other references are in this pair's record of two atoms, and each smaller cluster's in its own.", "notes_on_the_results": {"doubts": ["The lone adatom is only metastable. A separate search found one that stretches or opens a bond of the surface, and is more strongly bound by 0.25 eV in r²SCAN+rVV10 (14% of its binding)."]}, "run_times": ["relaxations with a learned potential, and not DFT, 4 runs (129 atoms): 1 to 24 s each on one shared H100.", "search for a cluster's structures on the learned potential PET-MAD-S v1.6.0 (129 atoms): 737 s on 8 vCPUs (Intel Xeon).", "search for a cluster's structures on the learned potential PET-OMat-S v1.0.0 (129 atoms): 843 s on 8 vCPUs (AMD EPYC).", "r²SCAN+rVV10 points of a first look at a cluster, in the DFT code, 10 runs (129 atoms): 172 to 427 s each on 8 vCPUs (AMD EPYC, Intel Xeon).", "r²SCAN+rVV10 points of a first look at a cluster (first steps chosen on PET-MAD-S v1.6.0, corrected to them), in the DFT code, 6 runs (129 atoms): 240 to 471 s each on 8 vCPUs (AMD EPYC, Intel Xeon).", "r²SCAN+rVV10 points of a first look at a cluster (first steps chosen on PET-OMat-S v1.0.0, corrected to them), in the DFT code, 4 runs (129 atoms): 262 to 447 s each on 8 vCPUs (AMD EPYC, Intel Xeon).", "r²SCAN+rVV10 points that relax a cluster (first steps chosen on PET-MAD-S v1.6.0, corrected to them), in the DFT code, 4 runs (129 atoms): 320 to 939 s each on 8 vCPUs (AMD EPYC, Intel Xeon).", "r²SCAN+rVV10 points that relax a cluster, in the DFT code, 2 runs (129 atoms): 324 to 552 s each on 8 vCPUs (AMD EPYC, Intel Xeon).", "r²SCAN+rVV10 points that relax a cluster (first steps chosen on PET-OMat-S v1.0.0, corrected to them), in the DFT code, 2 runs (129 atoms): 299 to 398 s each on 8 vCPUs (AMD EPYC).", "r²SCAN+rVV10 points that relax a cluster, with the search for lower states, in the DFT code, 2 runs (129 atoms): 1,083 s each on 16 vCPUs (AMD EPYC).", "r²SCAN+rVV10 points that relax a cluster, with the search for lower states (first steps chosen on PET-OMat-S v1.0.0, corrected to them), in the DFT code (129 atoms): 622 s on 16 vCPUs (AMD EPYC).", "search for a cluster's structures at the lone adatom's depth, on the learned potential PET-MAD-S v1.6.0 (129 atoms): 185 s on 16 vCPUs (Intel Xeon).", "search for a cluster's structures at the lone adatom's depth, on the learned potential PET-OMat-S v1.0.0 (129 atoms): 160 s on 16 vCPUs (AMD EPYC).", "r²SCAN+rVV10 points of a first look at a cluster (first steps chosen on PET-MAD-S v1.6.0, corrected to them), in the DFT code, 3 runs (129 atoms): 25 to 37 s each on one H100.", "r²SCAN+rVV10 points of a first look at a cluster (first steps chosen on PET-OMat-S v1.0.0, corrected to them), in the DFT code, 3 runs (129 atoms): 24 to 37 s each on one H100.", "r²SCAN+rVV10 points that relax a cluster (first steps chosen on PET-OMat-S v1.0.0, corrected to them), in the DFT code (129 atoms): 36 s on one H100.", "r²SCAN+rVV10 points that relax a cluster (first steps chosen on PET-MAD-S v1.6.0, corrected to them), in the DFT code, 2 runs (129 atoms): 44 to 54 s each on one H100.", "PBEsol points that relax a cluster, with the search for lower states, in the DFT code, 2 runs (129 atoms): 700 to 3,861 s each on 16 vCPUs (Intel Xeon).", "rev-vdW-DF2 points that relax a cluster, with the search for lower states, in the DFT code, 2 runs (129 atoms): 813 to 949 s each on 16 vCPUs (AMD EPYC, Intel Xeon).", "r²SCAN+rVV10 single points of a cluster lifted off its slab, with the search for lower states, in the DFT code, 2 runs (3 atoms): 62 to 81 s each on 8 vCPUs (AMD EPYC)."]}